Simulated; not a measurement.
{"material": "Imma SiB₃(010) on Imma Zn₂SnO₄(100) [spinel (110)]", "family": "junctions of semiconductors and insulators", "design": {"substrate": "Zn2SnO4", "film": "SiB3", "fit": 1}, "method": "One abrupt interface between two stoichiometric slabs in vacuum, at 0 K, with the film strained to the substrate. Indices are on the axes of each space group's standard setting. Each crystal was relaxed beforehand in r²SCAN+rVV10 in VASP. The learned potential PET-MAD ranked its faces and endings, and with D3 chose the arrangement, and but for magnetic metals and some other magnets set the film's thinning and inner displacements and each slab's far face, which DFT holds as they are. r²SCAN+rVV10 in our DFT code (PAW, 480 eV, dipole correction) relaxed up to 6 Å on each side of the interface, and the same atoms of each slab alone, for up to three pairs of endings. The values are those of the pair with the highest work of separation less the cost of its two cuts, which is the potential's less what the bare slabs gain in DFT. That pair's bare film is then compared, by its shape, with a table, made once beforehand, of the substrates that this library's calculations relaxed for the same cut of its face. Here the most like of them lies clearly above the lowest in a cell that tiles this one, of those with no more paired anions. So the film is also started from that lowest slab, strained to fit, and relaxed and run in the same way as the search's. It ends 0.10 J/m² lower, so the work of separation, the film's bare levels and the dipole are that film's. The field that carries the film's band edges to the interface in the joined cell is still fitted with the search's own film. Band edges are those of the unstrained bulk crystals in HSE06, plus any spin–orbit shift, lined up by the atoms' potentials in each slab's middle, and followed to the interface along any field there. The spin–orbit shifts of Zn₂SnO₄ are from r²SCAN in VASP.", "check_against_measurements": {"summary": "The valence offsets were compared with published measurements on 103 pairs, whatever face was measured, and the conduction offsets on 40, many of them derived from measured gaps. They were 0.91 and 0.93 eV off (root mean square). Half of the valence offsets were within 0.38 eV, but 19 missed by over 1 eV, and the worst by 3.9 eV. Sorted afterwards, those with a face that is said to be made neutral by a partly filled plane, or with a warning of a field, did no better than predicting no change, and those with a gap of over 6 eV were about 1.2 eV off. The work and the dipole are unchecked. About a fifth of the library was added after this comparison: most of its magnets, ordered alloys and semimetals, every crystal of over 24 atoms, and those with Pr, Nd or a noble gas.", "properties": {"valence offset": {"bar": "missed, with a mean error in a change of 0.92 eV, against a bar of 0.35 and 1.76 for predicting no change", "least_change_taken_as_resolved": "0.95 eV"}, "conduction offset": {"bar": "missed, with a mean error in a change of 0.70 eV, against a bar of 0.35 and 1.42 for predicting no change", "least_change_taken_as_resolved": "0.95 eV"}}}, "known_limit": "Our DFT code often warns that a k-mesh, which is shifted off Γ, lacks the crystal's symmetry. For 107 bulk crystals with that warning, the HSE06 gaps were within 0.1 eV of VASP's. Its effect on the slabs is untested.", "warnings": ["Zn₂SnO₄ is a small ordered cell, which stands for a crystal whose mixed atoms are usually disordered. Its gap and band edges may differ from a random one's by a few tenths of an eV.", "Only those faces of SiB₃ that have small cells were tried, so it may have one of lower energy.", "Nothing tests how far the two crystals would react in time, or whether this interface could be grown. Other faces, endings or oxygen contents can give very different values."], "caution": "Some of these results are doubtful; see the notes after them.", "substrate": {"formula": "Zn2SnO4", "space_group": "Imma", "lattice_lengths_A": [5.984, 6.236, 8.66], "face": "(100)", "cells_in_the_ending": 1, "outer_planes_before_relaxing": "ZnSnO₂, Zn₂O₄ at 1.5 Å, Zn₂Sn₂O₄ at 3.0 Å (the cut goes through a plane of Zn₂Sn₂O₄, and leaves it partly filled, with ZnSnO₂)", "on_the_relaxed_bare_face": "each element's outermost atom lies at a depth of 0.0 Å for O, 0.7 Å for Sn and 0.9 Å for Zn", "hse06_gap_eV": 2.82, "r2scan_rvv10_gap_without_spin_orbit_coupling_eV": 1.53, "spin_orbit_coupling_included": true, "bare_ionisation_energy_eV": 7.66, "bare_electron_affinity_eV": 4.84}, "film": {"formula": "SiB3", "space_group": "Imma", "lattice_lengths_A": [8.352, 12.542, 6.2], "face": "(010)", "cells_in_the_ending": 1, "outer_planes_before_relaxing": "Si₂, Si₂ at 1.2 Å, B₄ at 1.7 Å, B₄ at 2.2 Å (the cut goes through a plane of Si₄, and leaves it partly filled, with Si₂)", "on_the_relaxed_bare_face": "each element's outermost atom lies at a depth of 0.0 Å for Si and 1.2 Å for B", "note": "The lattice lengths are the unstrained crystal's, and the bare levels the strained film's.", "hse06_gap_eV": 2.15, "r2scan_rvv10_gap_without_spin_orbit_coupling_eV": 1.53, "spin_orbit_coupling_included": false, "bare_ionisation_energy_eV": 6.2, "bare_electron_affinity_eV": 4.05}, "fit": "1 cell of SiB₃(010) on 1 of Zn₂SnO₄(100), with [001] along [010], in 54.0 Å² and 240 atoms; the film is strained by +3.7% and +0.6% in the plane and −0.7% along its normal", "values": {"valence_offset_eV": null, "conduction_offset_eV": null, "work_of_separation_J_per_m2": null, "shortest_distance_across_A": 1.5, "interface_dipole_eV": null, "alignment": null}, "standard_errors": {"valence_offset_eV": null, "conduction_offset_eV": null, "interface_dipole_eV": null}, "definitions": {"valence_offset_eV": "The film's valence edge less the substrate's.", "conduction_offset_eV": "The film's conduction edge less the substrate's.", "work_of_separation_J_per_m2": "The energy to part the interface into two relaxed slabs, with the film still strained.", "shortest_distance_across_A": "The shortest distance between an atom of the substrate and one of the film.", "interface_dipole_eV": "How far joining raises the film's levels against the substrate's, from where a common vacuum level puts them.", "standard_errors": "Rough allowances for tied endings, a field in a slab, charge in r²SCAN's bands or a semimetal's gap on the k-mesh. They aren't statistical, and leave out the method's own error."}, "search": ["Zn₂SnO₄ ends, before relaxing and in one cell of its face, in ZnSnO₂, Zn₂O₄ at 1.5 Å, Zn₂Sn₂O₄ at 3.0 Å (the cut goes through a plane of Zn₂Sn₂O₄, and leaves it partly filled, with ZnSnO₂)", "SiB₃ ends, before relaxing and in one cell of its face, in Si₂, Si₂ at 1.2 Å, B₄ at 1.7 Å, B₄ at 2.2 Å (the cut goes through a plane of Si₄, and leaves it partly filled, with Si₂)", "Zn₂SnO₄'s indices are on its ordered cell's axes, and its (100) is the (110) face of its parent spinel"], "other_endings": null, "bonding": "shortest distance across 1.50 Å (B–O, the film's atom first); contacts within 1.17 times their covalent radii and 0.7 Å of both atoms' shortest: B–O 1.9 per nm² at 1.50 Å, Si–O 9.3 per nm² at 1.67–1.79 Å, B–Sn 1.9 per nm² at 2.30 Å, Si–Zn 1.9 per nm² at 2.56 Å, Si–Sn 1.9 per nm² at 2.63 Å", "structure": {"cell_A": [[6.236, 0.0, 0.0], [0.0, 8.66, 0.0], [0.0, 0.0, 64.0]], "symbols": "Zn Sn O O O O Zn Zn O O Zn Zn Sn Sn O O O O O O Zn Zn O O Zn Zn Sn Sn O O O O O O Zn Zn O O Zn Zn Sn Sn O O O O O O Zn Zn O O Zn Zn Sn Sn O O O O O O Zn Zn O O Zn Zn Sn Sn O O O O O O Zn Zn O O Zn Zn Sn Sn O O O O O O Zn Zn O O Zn Zn Sn Sn O O O O O O Zn Zn O O Zn Sn O O Si Si Si Si B B B B B B B B B B B B B B B B B B B B B B B B Si Si Si Si Si Si Si Si B B B B B B B B B B B B B B B B B B B B B B B B Si Si Si Si Si Si Si Si B B B B B B B B B B B B B B B B B B B B B B B B Si Si Si Si Si Si Si Si B B B B B B B B B B B B B B B B B B B B B B B B Si Si Si Si", "substrate_atoms": 112, "positions_from_the_learned_potential_A": [[0.74, 5.5, 8.16], [0.14, 8.66, 8.01], [0.67, 1.8, 7.57], [6.04, 6.8, 7.37], [1.66, 8.51, 9.27], [4.75, 8.6, 9.16], [1.65, 1.9, 9.25], [4.63, 6.72, 9.46], [1.52, 4.31, 9.29], [4.72, 4.63, 9.36], [4.68, 1.18, 10.67], [1.56, 7.45, 10.83], [3.13, 4.35, 10.65], [6.2, 4.28, 10.77], [3.19, 6.37, 10.8], [3.03, 2.31, 10.6], [6.18, 6.35, 10.8], [0.12, 2.26, 10.72], [4.64, 4.3, 12.14], [1.58, 4.3, 12.1], [4.68, 6.45, 12.28], [1.57, 2.18, 12.23], [4.67, 8.65, 12.34], [1.56, 0.05, 12.37], [1.56, 5.55, 13.73], [4.68, 3.11, 13.73], [0.0, 0.0, 13.73], [3.12, 0.0, 13.73], [0.11, 2.04, 13.73], [6.13, 6.62, 13.73], [3.01, 2.04, 13.73], [3.22, 6.62, 13.73], [1.56, 0.01, 15.13], [4.68, 8.65, 15.13], [1.56, 2.16, 15.23], [4.68, 6.49, 15.23], [1.56, 4.32, 15.33], [4.68, 4.34, 15.33], [4.68, 1.22, 16.73], [1.56, 7.44, 16.73], [3.12, 4.33, 16.73], [0.0, 4.33, 16.73], [3.22, 6.37, 16.73], [3.01, 2.29, 16.73], [6.13, 6.37, 16.73], [0.11, 2.29, 16.73], [4.68, 4.34, 18.13], [1.56, 4.32, 18.13], [4.68, 6.49, 18.22], [1.56, 2.16, 18.22], [4.68, 8.65, 18.32], [1.56, 0.01, 18.32], [1.56, 5.55, 19.72], [4.68, 3.11, 19.72], [0.0, 0.0, 19.72], [3.12, 0.0, 19.72], [0.11, 2.04, 19.72], [6.13, 6.62, 19.72], [3.01, 2.04, 19.72], [3.22, 6.62, 19.72], [1.56, 0.01, 21.12], [4.68, 8.65, 21.12], [1.56, 2.16, 21.22], [4.68, 6.49, 21.22], [1.56, 4.32, 21.31], [4.68, 4.34, 21.31], [4.68, 1.22, 22.71], [1.56, 7.44, 22.71], [3.12, 4.33, 22.71], [0.0, 4.33, 22.71], [3.22, 6.37, 22.71], [3.01, 2.29, 22.71], [6.13, 6.37, 22.71], [0.11, 2.29, 22.71], [4.68, 4.34, 24.11], [1.56, 4.32, 24.11], [4.68, 6.49, 24.21], [1.56, 2.16, 24.21], [4.68, 8.65, 24.3], [1.56, 0.01, 24.3], [1.56, 5.55, 25.7], [4.68, 3.11, 25.7], [0.0, 0.0, 25.7], [3.12, 0.0, 25.7], [0.11, 2.04, 25.7], [6.13, 6.62, 25.7], [3.01, 2.04, 25.7], [3.22, 6.62, 25.7], [1.56, 0.05, 27.13], [4.68, 8.6, 27.12], [1.57, 2.23, 27.11], [4.68, 6.43, 27.09], [1.58, 4.33, 27.37], [4.68, 4.34, 27.38], [4.66, 1.16, 28.68], [1.65, 7.52, 28.77], [3.1, 4.37, 28.77], [6.23, 4.31, 28.72], [3.26, 6.38, 28.69], [3.1, 2.36, 28.73], [0.06, 6.34, 28.71], [0.09, 2.29, 28.65], [4.61, 4.65, 30.21], [1.49, 4.04, 30.23], [4.8, 6.87, 29.83], [1.59, 1.8, 29.9], [5.14, 0.01, 30.26], [2.32, 0.06, 30.15], [6.2, 1.18, 31.55], [3.58, 0.13, 31.76], [1.34, 0.07, 32.64], [1.37, 6.01, 31.81], [4.84, 0.16, 56.57], [0.91, 0.15, 56.63], [4.38, 2.09, 55.52], [1.28, 6.89, 55.52], [1.25, 1.41, 55.05], [4.42, 5.82, 54.87], [1.25, 3.12, 54.87], [4.41, 7.53, 55.05], [2.69, 2.31, 54.56], [2.97, 6.63, 54.56], [6.06, 2.33, 54.47], [5.84, 6.61, 54.47], [2.26, 0.81, 53.64], [3.41, 5.12, 53.65], [2.25, 3.82, 53.65], [3.4, 8.13, 53.64], [0.3, 3.83, 53.59], [5.38, 8.13, 53.58], [0.29, 0.81, 53.58], [5.37, 5.12, 53.59], [2.72, 2.32, 52.75], [2.95, 6.63, 52.75], [6.12, 2.32, 52.67], [5.78, 6.62, 52.67], [1.31, 3.25, 52.21], [4.36, 7.56, 52.22], [1.31, 1.38, 52.22], [4.36, 5.69, 52.21], [4.41, 2.31, 51.68], [1.25, 6.64, 51.68], [1.68, 4.29, 50.51], [3.99, 4.64, 50.51], [1.68, 0.32, 50.51], [3.99, 8.63, 50.51], [1.26, 6.63, 49.32], [4.41, 2.3, 49.32], [4.38, 5.7, 48.81], [1.3, 1.37, 48.8], [4.38, 7.57, 48.81], [1.3, 3.23, 48.81], [5.79, 6.64, 48.33], [6.12, 2.31, 48.32], [2.97, 6.64, 48.26], [2.71, 2.3, 48.26], [5.38, 5.13, 47.42], [0.3, 0.8, 47.42], [5.37, 8.14, 47.42], [0.3, 3.81, 47.42], [3.42, 8.14, 47.37], [2.26, 3.81, 47.37], [3.42, 5.13, 47.37], [2.26, 0.8, 47.37], [5.82, 6.64, 46.53], [6.08, 2.31, 46.53], [3.0, 6.64, 46.46], [2.67, 2.3, 46.46], [4.42, 7.57, 45.98], [1.26, 3.24, 45.98], [4.42, 5.7, 45.98], [1.26, 1.37, 45.98], [1.29, 6.64, 45.47], [4.38, 2.31, 45.46], [4.8, 8.62, 44.28], [0.87, 0.31, 44.28], [4.8, 4.65, 44.28], [0.87, 4.3, 44.28], [4.38, 2.31, 43.09], [1.29, 6.63, 43.09], [1.26, 1.37, 42.58], [4.42, 5.7, 42.57], [1.26, 3.24, 42.58], [4.42, 7.56, 42.58], [2.67, 2.31, 42.1], [3.0, 6.64, 42.09], [6.08, 2.31, 42.03], [5.82, 6.63, 42.03], [2.26, 0.8, 41.19], [3.42, 5.13, 41.19], [2.26, 3.81, 41.19], [3.42, 8.14, 41.19], [0.3, 3.81, 41.14], [5.37, 8.13, 41.14], [0.3, 0.8, 41.14], [5.37, 5.13, 41.14], [2.71, 2.31, 40.3], [2.97, 6.64, 40.3], [6.12, 2.31, 40.23], [5.79, 6.63, 40.23], [1.3, 3.24, 39.75], [4.38, 7.57, 39.75], [1.3, 1.37, 39.75], [4.37, 5.7, 39.75], [4.41, 2.31, 39.24], [1.26, 6.64, 39.23], [1.68, 4.29, 38.05], [3.99, 4.64, 38.05], [1.68, 0.32, 38.05], [3.99, 8.63, 38.05], [1.24, 6.61, 36.86], [4.42, 2.33, 36.86], [4.39, 5.65, 36.32], [1.29, 1.41, 36.4], [4.37, 7.53, 36.38], [1.29, 3.27, 36.32], [5.77, 6.62, 35.84], [6.12, 2.33, 35.84], [2.97, 6.59, 35.85], [2.71, 2.32, 35.83], [5.37, 5.14, 34.86], [0.27, 0.81, 35.04], [5.33, 8.15, 34.99], [0.32, 3.78, 34.85], [3.4, 8.12, 35.0], [2.27, 3.77, 34.87], [3.41, 5.12, 34.88], [2.28, 0.8, 35.05], [5.76, 6.71, 34.06], [6.11, 2.23, 34.03], [2.94, 6.65, 34.11], [2.72, 2.24, 34.05], [4.3, 7.55, 33.55], [1.34, 3.14, 33.45], [4.37, 5.77, 33.46], [1.31, 1.19, 33.66], [1.25, 6.98, 33.17], [4.39, 2.37, 32.89], [4.85, 4.44, 31.97], [0.96, 4.38, 31.86]], "relaxed_positions_A": [[0.74, 5.5, 8.16], [0.14, 8.66, 8.01], [0.67, 1.8, 7.57], [6.04, 6.8, 7.37], [1.66, 8.51, 9.27], [4.75, 8.6, 9.16], [1.65, 1.9, 9.25], [4.63, 6.72, 9.46], [1.52, 4.31, 9.29], [4.72, 4.63, 9.36], [4.68, 1.18, 10.67], [1.56, 7.45, 10.83], [3.13, 4.35, 10.65], [6.2, 4.28, 10.77], [3.19, 6.37, 10.8], [3.03, 2.31, 10.6], [6.18, 6.35, 10.8], [0.12, 2.26, 10.72], [4.64, 4.3, 12.14], [1.58, 4.3, 12.1], [4.68, 6.45, 12.28], [1.57, 2.18, 12.23], [4.67, 8.65, 12.34], [1.56, 0.05, 12.37], [1.56, 5.55, 13.73], [4.68, 3.11, 13.73], [0.0, 0.0, 13.73], [3.12, 0.0, 13.73], [0.11, 2.04, 13.73], [6.13, 6.62, 13.73], [3.01, 2.04, 13.73], [3.22, 6.62, 13.73], [1.56, 0.01, 15.13], [4.68, 8.65, 15.13], [1.56, 2.16, 15.23], [4.68, 6.49, 15.23], [1.56, 4.32, 15.33], [4.68, 4.34, 15.33], [4.68, 1.22, 16.73], [1.56, 7.44, 16.73], [3.12, 4.33, 16.73], [0.0, 4.33, 16.73], [3.22, 6.37, 16.73], [3.01, 2.29, 16.73], [6.13, 6.37, 16.73], [0.11, 2.29, 16.73], [4.68, 4.34, 18.13], [1.56, 4.32, 18.13], [4.68, 6.49, 18.22], [1.56, 2.16, 18.22], [4.68, 8.65, 18.32], [1.56, 0.01, 18.32], [1.56, 5.55, 19.72], [4.68, 3.11, 19.72], [0.0, 0.0, 19.72], [3.12, 0.0, 19.72], [0.11, 2.04, 19.72], [6.13, 6.62, 19.72], [3.01, 2.04, 19.72], [3.22, 6.62, 19.72], [1.56, 0.01, 21.12], [4.68, 8.65, 21.12], [1.56, 2.16, 21.22], [4.68, 6.49, 21.22], [1.56, 4.32, 21.31], [4.68, 4.34, 21.31], [4.68, 1.22, 22.71], [1.56, 7.44, 22.71], [3.12, 4.33, 22.71], [0.0, 4.33, 22.71], [3.22, 6.37, 22.71], [3.01, 2.29, 22.71], [6.13, 6.37, 22.71], [0.11, 2.29, 22.71], [4.68, 4.34, 24.11], [1.56, 4.32, 24.11], [4.68, 6.49, 24.21], [1.56, 2.16, 24.21], [4.68, 8.65, 24.3], [1.56, 0.01, 24.3], [1.56, 5.55, 25.7], [4.68, 3.11, 25.7], [0.0, 0.0, 25.7], [3.12, 0.0, 25.7], [0.11, 2.04, 25.7], [6.13, 6.62, 25.7], [3.01, 2.04, 25.7], [3.22, 6.62, 25.7], [1.56, 0.03, 27.1], [4.67, 8.62, 27.1], [1.57, 2.2, 27.14], [4.69, 6.43, 27.11], [1.58, 4.33, 27.34], [4.67, 4.34, 27.35], [4.69, 1.15, 28.73], [1.63, 7.5, 28.8], [3.1, 4.36, 28.76], [6.23, 4.31, 28.7], [3.26, 6.36, 28.65], [3.1, 2.36, 28.73], [0.02, 6.34, 28.67], [0.09, 2.31, 28.59], [4.61, 4.67, 30.2], [1.49, 4.17, 30.18], [4.76, 6.86, 29.85], [1.64, 1.79, 29.97], [5.19, -0.02, 30.27], [2.46, -0.0, 30.09], [6.19, 1.33, 31.48], [3.62, 0.15, 31.76], [1.32, 0.09, 32.65], [1.35, 6.07, 31.79], [4.82, 0.17, 56.6], [0.88, 0.15, 56.66], [4.36, 2.1, 55.55], [1.25, 6.89, 55.55], [1.23, 1.41, 55.08], [4.39, 5.82, 54.9], [1.22, 3.13, 54.9], [4.39, 7.54, 55.08], [2.66, 2.32, 54.59], [2.95, 6.64, 54.59], [6.04, 2.33, 54.5], [5.81, 6.62, 54.5], [2.24, 0.82, 53.67], [3.38, 5.13, 53.68], [2.23, 3.83, 53.68], [3.37, 8.13, 53.67], [0.28, 3.83, 53.62], [5.35, 8.14, 53.61], [0.26, 0.82, 53.61], [5.34, 5.12, 53.62], [2.69, 2.32, 52.78], [2.92, 6.63, 52.78], [6.1, 2.32, 52.7], [5.75, 6.63, 52.7], [1.28, 3.26, 52.24], [4.33, 7.56, 52.25], [1.28, 1.39, 52.25], [4.33, 5.7, 52.24], [4.39, 2.31, 51.71], [1.23, 6.65, 51.71], [1.66, 4.3, 50.54], [3.97, 4.64, 50.54], [1.66, 0.32, 50.54], [3.97, 8.63, 50.54], [1.24, 6.64, 49.35], [4.39, 2.31, 49.35], [4.35, 5.71, 48.84], [1.27, 1.38, 48.83], [4.35, 7.57, 48.84], [1.27, 3.24, 48.84], [5.76, 6.64, 48.36], [6.09, 2.31, 48.35], [2.94, 6.64, 48.29], [2.68, 2.31, 48.29], [5.35, 5.14, 47.45], [0.27, 0.81, 47.45], [5.35, 8.14, 47.45], [0.28, 3.81, 47.45], [3.39, 8.14, 47.4], [2.23, 3.81, 47.4], [3.39, 5.14, 47.4], [2.23, 0.81, 47.4], [5.8, 6.64, 46.56], [6.06, 2.31, 46.56], [2.98, 6.64, 46.49], [2.65, 2.31, 46.49], [4.39, 7.57, 46.01], [1.23, 3.24, 46.01], [4.39, 5.71, 46.01], [1.23, 1.38, 46.01], [1.27, 6.64, 45.5], [4.35, 2.31, 45.49], [4.77, 8.63, 44.31], [0.85, 0.31, 44.31], [4.78, 4.65, 44.31], [0.85, 4.3, 44.31], [4.35, 2.31, 43.12], [1.27, 6.64, 43.12], [1.23, 1.38, 42.61], [4.39, 5.71, 42.6], [1.23, 3.24, 42.61], [4.39, 7.57, 42.61], [2.65, 2.31, 42.13], [2.98, 6.64, 42.12], [6.06, 2.31, 42.06], [5.8, 6.64, 42.06], [2.23, 0.81, 41.22], [3.39, 5.14, 41.22], [2.23, 3.81, 41.22], [3.39, 8.14, 41.22], [0.28, 3.81, 41.17], [5.35, 8.14, 41.17], [0.27, 0.81, 41.17], [5.35, 5.14, 41.17], [2.68, 2.31, 40.33], [2.94, 6.64, 40.33], [6.09, 2.31, 40.26], [5.76, 6.64, 40.26], [1.27, 3.24, 39.78], [4.35, 7.57, 39.78], [1.27, 1.38, 39.78], [4.35, 5.71, 39.78], [4.39, 2.31, 39.27], [1.24, 6.64, 39.26], [1.66, 4.3, 38.08], [3.97, 4.64, 38.08], [1.66, 0.32, 38.08], [3.97, 8.63, 38.08], [1.23, 6.61, 36.88], [4.39, 2.35, 36.89], [4.37, 5.65, 36.33], [1.25, 1.41, 36.41], [4.37, 7.55, 36.4], [1.26, 3.29, 36.34], [5.76, 6.63, 35.85], [6.09, 2.34, 35.85], [2.96, 6.61, 35.87], [2.67, 2.33, 35.86], [5.35, 5.15, 34.88], [0.24, 0.82, 35.04], [5.3, 8.16, 35.01], [0.3, 3.8, 34.87], [3.39, 8.13, 35.02], [2.24, 3.79, 34.9], [3.39, 5.13, 34.9], [2.27, 0.81, 35.06], [5.76, 6.73, 34.06], [6.1, 2.24, 34.03], [2.91, 6.66, 34.11], [2.69, 2.26, 34.07], [4.28, 7.55, 33.57], [1.32, 3.18, 33.46], [4.35, 5.78, 33.47], [1.3, 1.2, 33.66], [1.23, 7.03, 33.15], [4.34, 2.4, 32.91], [4.85, 4.45, 31.95], [0.96, 4.43, 31.83]], "largest_force_eV_per_A": 0.064}, "notes_on_the_results": {"warnings": ["The slab of Zn₂SnO₄ carries a field. The values are less sure for that.", "Zn₂SnO₄'s bare levels, and so the dipole, are those of its partly filled plane, and may be far from a real surface's. So may the line-up, where the crystals hardly bond.", "The slab of SiB₃ carries a field. The values are less sure for that.", "Alone, the slab of SiB₃ has states deep in its gap, as a face that isn't fully reconstructed does. Its bare levels, the dipole and the work may therefore be far from a real surface's, and so may the line-up where the crystals hardly bond.", "The joined cell has next to no gap in r²SCAN, so the offsets depend on how the states there are filled.", "The joined cell has rearranged, moving an atom of O in Zn₂SnO₄ by 2.7 Å, and another search could end elsewhere.", "The crystals have begun to react or mix, and the values include that. These atoms have lost at least half of their shortest bonds to their own crystal, and are bonded to the other: 1 O of Zn₂SnO₄ (from Zn to Si).", "Alone, the slab of SiB₃ has rearranged, moving an atom of Si by 1.6 Å. Its bare levels are that slab's, and the work is measured against it.", "The joined cell is the search's own, and wasn't started again from the lower bare film, so it may not be the lowest. A lower one would have a higher work, and could have another line-up and dipole.", "The comparison with measurements had each search's own bare slabs and joined cell, so it doesn't test a work that is found this way.", "The comparison with measurements had no search of the whole zone, and took every spin–orbit shift from r²SCAN, so it doesn't test how the edges of SiB₃ are found here."], "why_null": "Values of valence_offset_eV, conduction_offset_eV, interface_dipole_eV, alignment, other_endings and work_of_separation_J_per_m2 that aren't known to be sound are left out."}, "run_times": ["structure search with the learned potential PET-MAD and D3 (240 atoms): 793 s on 16 vCPUs (AMD EPYC).", "r²SCAN+rVV10 potentials and edges of a bulk crystal in our DFT code, 2 runs (14 to 32 atoms): 10 to 14 s each on 16 vCPUs (AMD EPYC).", "HSE06 band edges of a bulk crystal in our DFT code, 2 runs (14 to 32 atoms): 15 to 16 s each on 16 vCPUs (AMD EPYC, Intel Xeon).", "r²SCAN+rVV10 relaxation of a slab in our DFT code, 6 runs (112 to 240 atoms): 98 to 1,300 s each on 16 vCPUs (Intel Xeon).", "r²SCAN+rVV10 single point of a slab in our DFT code, 5 runs (112 to 240 atoms): 91 to 513 s each on 16 vCPUs (Intel Xeon).", "r²SCAN+rVV10 relaxation of the film that starts from the table's slab in our DFT code (128 atoms): 150 s on 16 vCPUs (Intel Xeon).", "r²SCAN+rVV10 single point of the film that starts from the table's slab in our DFT code (128 atoms): 88 s on 16 vCPUs (Intel Xeon).", "HSE06 band edges of Zn₂SnO₄, at listed points and over the zone, in our DFT code (14 atoms): 13 s on 16 vCPUs (Intel Xeon).", "HSE06 band edges of SiB₃, at listed points and over the zone, in our DFT code (32 atoms): 24 s on 16 vCPUs (AMD EPYC)."]}